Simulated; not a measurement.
{"material": "Pmc2₁ AlGaN₂(100) [wurtzite (11-20)] on P31c Si₃N₄(10-10)", "family": "junctions of semiconductors and insulators", "design": {"substrate": "Si3N4 P31c", "film": "AlGaN2", "fit": 1}, "method": "One abrupt interface between two stoichiometric slabs in vacuum, at 0 K, with the film strained to the substrate. Indices are on the axes of each space group's standard setting. Each crystal was relaxed beforehand in r²SCAN+rVV10 in VASP. The learned potential PET-MAD ranked its faces and endings, and with D3 chose the arrangement, and but for magnetic metals and some other magnets set the film's thinning and inner displacements and each slab's far face, which DFT holds as they are. r²SCAN+rVV10 in our DFT code (PAW, 480 eV, dipole correction) relaxed up to 6 Å on each side of the interface, and the same atoms of each slab alone, for up to three pairs of endings. The values are those of the pair with the highest work of separation less the cost of its two cuts, which is the potential's less what the bare slabs gain in DFT. Band edges are those of the unstrained bulk crystals in HSE06, plus any spin–orbit shift from r²SCAN in VASP, lined up by the atoms' potentials in each slab's middle, and followed to the interface along any field there.", "check_against_measurements": {"summary": "The valence offsets were compared with published measurements on 103 pairs, whatever face was measured, and the conduction offsets on 40, many of them derived from measured gaps. They were 0.91 and 0.93 eV off (root mean square). Half of the valence offsets were within 0.38 eV, but 19 missed by over 1 eV, and the worst by 3.9 eV. Sorted afterwards, those with a face that is said to be made neutral by a partly filled plane, or with a warning of a field, did no better than predicting no change, and those with a gap of over 6 eV were about 1.2 eV off. The work and the dipole are unchecked. About a fifth of the library was added after this comparison: most of its magnets, ordered alloys and semimetals, every crystal of over 24 atoms, and those with Pr, Nd or a noble gas.", "properties": {"valence offset": {"bar": "missed, with a mean error in a change of 0.92 eV, against a bar of 0.35 and 1.76 for predicting no change", "least_change_taken_as_resolved": "0.95 eV"}, "conduction offset": {"bar": "missed, with a mean error in a change of 0.70 eV, against a bar of 0.35 and 1.42 for predicting no change", "least_change_taken_as_resolved": "0.95 eV"}}}, "warnings": ["Under this face, AlGaN₂'s ordered cell has planes with unlike shares of Ga and Al, where a random alloy's are alike. So its bare levels and the values belong to this ordering and ending, and needn't be the alloy's.", "Only those faces of Si₃N₄ that have small cells were tried, so it may have one of lower energy.", "AlGaN₂ is a small ordered cell, which stands for a crystal whose mixed atoms are usually disordered. Its gap and band edges may differ from a random one's by a few tenths of an eV.", "Nothing tests how far the two crystals would react in time, or whether this interface could be grown. Other faces, endings or oxygen contents can give very different values."], "caution": "Some of these results are doubtful; see the notes after them.", "substrate": {"formula": "Si3N4", "space_group": "P31c", "lattice_lengths_A": [7.744, 7.744, 5.614], "face": "(10-10)", "cells_in_the_ending": 1, "outer_planes_before_relaxing": "N₂, Si₂N at 0.5 Å, Si at 1.1 Å, Si at 1.7 Å (the cut goes through a plane of N₄, and leaves it partly filled, with N₂)", "on_the_relaxed_bare_face": "each element's outermost atom lies at a depth of 0.0 Å for N and 0.7 Å for Si", "hse06_gap_eV": 6.14, "r2scan_rvv10_gap_without_spin_orbit_coupling_eV": 5.31, "spin_orbit_coupling_included": false, "bare_ionisation_energy_eV": 8.44, "bare_electron_affinity_eV": 2.29}, "film": {"formula": "AlGaN2", "space_group": "Pmc2_1", "lattice_lengths_A": [3.141, 5.435, 5.088], "face": "(100)", "cells_in_the_ending": 1, "outer_planes_before_relaxing": "Al₂N₂, Ga₂N₂ at 1.6 Å", "on_the_relaxed_bare_face": "each element's outermost atom lies at a depth of 0.0 Å for N, 0.2 Å for Al and 1.5 Å for Ga", "note": "The lattice lengths are the unstrained crystal's, and the bare levels the strained film's.", "hse06_gap_eV": 4.39, "r2scan_rvv10_gap_without_spin_orbit_coupling_eV": 3.55, "spin_orbit_coupling_included": true, "bare_ionisation_energy_eV": 6.77, "bare_electron_affinity_eV": 2.38}, "fit": "3 cells of AlGaN₂(100) on 2 of Si₃N₄(10-10), with [010] along [0001], in 86.9 Å² and 312 atoms; the film is strained by +3.3% and +1.5% in the plane and −1.2% along its normal", "values": {"valence_offset_eV": -0.81, "conduction_offset_eV": -2.57, "work_of_separation_J_per_m2": 2.98, "shortest_distance_across_A": 1.78, "interface_dipole_eV": -2.48, "alignment": "staggered (type II), with the lower conduction edge in AlGaN₂ and the higher valence edge in Si₃N₄"}, "standard_errors": {}, "definitions": {"valence_offset_eV": "The film's valence edge less the substrate's.", "conduction_offset_eV": "The film's conduction edge less the substrate's.", "work_of_separation_J_per_m2": "The energy to part the interface into two relaxed slabs, with the film still strained.", "shortest_distance_across_A": "The shortest distance between an atom of the substrate and one of the film.", "interface_dipole_eV": "How far joining raises the film's levels against the substrate's, from where a common vacuum level puts them."}, "search": ["the learned potential PET-MAD, with D3's dispersion, relaxed 64 placings of 4 pairs of endings, and has a work of separation of 3.02 J/m² for this one", "Si₃N₄ ends, before relaxing and in one cell of its face, in N₂, Si₂N at 0.5 Å, Si at 1.1 Å, Si at 1.7 Å (the cut goes through a plane of N₄, and leaves it partly filled, with N₂)", "AlGaN₂ ends, before relaxing and in one cell of its face, in Al₂N₂, Ga₂N₂ at 1.6 Å", "AlGaN₂'s indices are on its ordered cell's axes, and its (100) is the (11-20) face of its parent wurtzite"], "other_endings": ["in the same DFT with Si₃N₄ ending in Si, SiN at 0.7 Å, N₄ at 1.2 Å, Si at 1.7 Å (the cut goes through a plane of Si₂, and leaves it partly filled, with Si), which ranks 0.70 J/m² behind: valence offset −1.15 eV, conduction offset −2.91 eV, dipole −1.04 eV and work of separation 2.05 J/m², with a bare ionisation energy of 6.66 eV for Si₃N₄ and N–Si nearest across (its joined cell's furthest atom, of Si, moved 1.42 Å; less sure, for states deep in a bare slab's gap and a rearranged joined cell)", "in the same DFT with Si₃N₄ ending in Si, SiN at 0.7 Å, N₄ at 1.2 Å, Si at 1.7 Å (the cut goes through a plane of Si₂, and leaves it partly filled, with Si) and AlGaN₂ ending in Ga₂N₂, Al₂N₂ at 1.6 Å, which ranks 0.79 J/m² behind: valence offset −0.87 eV, conduction offset −2.62 eV, dipole −0.44 eV and work of separation 1.95 J/m², with a bare ionisation energy of 6.66 eV for Si₃N₄, a bare ionisation energy of 7.09 eV for AlGaN₂ and N–Si nearest across (its joined cell's furthest atom, of Si, moved 1.18 Å; less sure, for states deep in a bare slab's gap)"], "bonding": "shortest distance across 1.78 Å (Al–N, the film's atom first); contacts within 1.17 times their covalent radii and 0.7 Å of both atoms' shortest: Al–N 6.9 per nm² at 1.78–1.89 Å, N–Si 5.8 per nm² at 1.85–1.89 Å, Al–Si 1.2 per nm² at 2.45 Å", "structure": {"cell_A": [[5.614, 0.0, 0.0], [0.0, 15.488, 0.0], [0.0, 0.0, 51.2]], "symbols": "N N N Si Si Si Si N N N N N Si Si Si Si N N N N N Si Si Si Si N N N N N N Si Si Si Si N N N N N Si Si Si Si N N N N N Si Si Si Si N N N N N N Si Si Si Si N N N N N Si Si Si Si N N N N N Si Si Si Si N N N N N N Si Si Si Si N N N N N Si Si Si Si N N N N N Si Si Si Si N N N N N N Si Si Si Si N N N N N Si Si Si Si N N N N N Si Si Si Si N N N N N N Si Si Si Si N N N N N Si Si Si Si N N N N N Si Si Si Si N N N Ga Ga N N Al Al N N Ga Ga N N Al Al N N Ga Ga N N Al Al N N Ga Ga N N Al Al N N Ga Ga N N Al Al N N Ga Ga N N Al Al N N Ga Ga N N Al Al N N Ga Ga N N Al Al N N Ga Ga N N Al Al N N Ga Ga N N Al Al N N Ga Ga N N Al Al N N Ga Ga N N Al Al N N Ga Ga N N Al Al N N Ga Ga N N Al Al N N Ga Ga N N Al Al N N Ga Ga N N Al Al N N Ga Ga N N Al Al N N Ga Ga N N Al Al N N", "substrate_atoms": 168, "positions_from_the_learned_potential_A": [[2.78, 3.97, 7.09], [0.84, 6.24, 6.51], [1.52, 1.29, 6.69], [0.68, 0.01, 7.2], [1.84, 5.33, 7.39], [1.75, 2.57, 7.7], [4.16, 3.57, 8.36], [0.14, 2.8, 8.6], [3.02, 2.41, 8.9], [5.45, 0.0, 8.74], [1.54, 5.55, 9.06], [4.27, 5.07, 9.26], [5.6, 6.18, 9.52], [5.58, 1.43, 9.79], [2.8, 5.23, 10.18], [2.79, 2.24, 10.55], [1.44, 1.18, 10.76], [4.35, 1.65, 11.05], [2.49, 3.85, 11.15], [0.18, 6.54, 11.21], [2.99, 6.52, 11.3], [1.59, 7.45, 11.66], [4.45, 6.43, 12.25], [4.45, 1.63, 12.79], [2.81, 4.09, 12.82], [4.34, 4.9, 13.06], [3.02, 2.45, 13.35], [1.64, 7.74, 13.37], [4.45, 7.74, 13.37], [0.22, 2.45, 13.39], [1.53, 4.9, 13.67], [5.61, 4.09, 13.92], [1.64, 1.63, 13.95], [1.64, 6.43, 14.49], [4.45, 7.43, 15.07], [0.22, 6.5, 15.48], [3.02, 6.54, 15.5], [5.3, 3.87, 15.6], [1.53, 1.69, 15.68], [4.34, 1.16, 15.98], [5.61, 2.3, 16.26], [5.61, 5.22, 16.64], [2.81, 1.35, 16.8], [2.81, 6.17, 17.19], [1.53, 5.03, 17.46], [4.34, 5.56, 17.76], [2.49, 7.74, 17.84], [0.22, 2.66, 17.94], [3.02, 2.63, 17.96], [1.64, 3.56, 18.38], [4.45, 2.56, 18.95], [4.45, 5.5, 19.5], [2.81, 0.22, 19.53], [4.34, 1.03, 19.77], [3.02, 6.32, 20.05], [1.64, 3.87, 20.08], [4.45, 3.87, 20.08], [0.22, 6.32, 20.1], [1.53, 1.03, 20.38], [5.61, 0.22, 20.63], [1.64, 5.5, 20.65], [1.65, 2.56, 21.21], [4.47, 3.51, 21.77], [0.23, 2.6, 22.16], [2.99, 2.72, 22.28], [5.32, 0.02, 22.35], [1.5, 5.53, 22.33], [4.41, 4.99, 22.65], [0.03, 6.17, 22.95], [5.61, 1.4, 23.39], [2.83, 5.16, 23.33], [2.75, 2.41, 24.05], [1.45, 1.27, 24.32], [4.39, 1.95, 24.5], [2.34, 4.05, 24.53], [0.33, 6.67, 24.67], [3.14, 6.57, 24.18], [1.91, 7.52, 24.82], [4.35, 6.49, 25.4], [4.44, 1.88, 26.27], [2.79, 4.34, 26.19], [4.33, 5.11, 26.29], [2.98, 2.71, 26.56], [4.4, 0.24, 26.65], [2.78, 11.72, 7.09], [0.84, 13.99, 6.51], [1.52, 9.03, 6.69], [0.68, 7.75, 7.2], [1.84, 13.07, 7.39], [1.75, 10.31, 7.7], [4.16, 11.32, 8.36], [0.14, 10.54, 8.6], [3.02, 10.15, 8.9], [5.45, 7.74, 8.74], [1.54, 13.3, 9.06], [4.27, 12.81, 9.26], [5.6, 13.92, 9.52], [5.58, 9.18, 9.79], [2.8, 12.98, 10.18], [2.79, 9.98, 10.55], [1.44, 8.93, 10.76], [4.35, 9.4, 11.05], [2.49, 11.59, 11.15], [0.18, 14.29, 11.21], [2.99, 14.26, 11.3], [1.59, 15.2, 11.66], [4.45, 14.17, 12.25], [4.45, 9.37, 12.79], [2.81, 11.84, 12.82], [4.34, 12.64, 13.06], [3.02, 10.2, 13.35], [1.64, 15.49, 13.37], [4.45, 15.49, 13.37], [0.22, 10.2, 13.39], [1.53, 12.64, 13.67], [5.61, 11.84, 13.92], [1.64, 9.37, 13.95], [1.64, 14.17, 14.49], [4.45, 15.17, 15.07], [0.22, 14.24, 15.48], [3.02, 14.28, 15.5], [5.3, 11.62, 15.6], [1.53, 9.43, 15.68], [4.34, 8.9, 15.98], [5.61, 10.05, 16.26], [5.61, 12.97, 16.64], [2.81, 9.09, 16.8], [2.81, 13.92, 17.19], [1.53, 12.77, 17.46], [4.34, 13.3, 17.76], [2.49, 15.49, 17.84], [0.22, 10.41, 17.94], [3.02, 10.37, 17.96], [1.64, 11.3, 18.38], [4.45, 10.3, 18.95], [4.45, 13.24, 19.5], [2.81, 7.97, 19.53], [4.34, 8.77, 19.77], [3.02, 14.07, 20.05], [1.64, 11.62, 20.08], [4.45, 11.62, 20.08], [0.22, 14.07, 20.1], [1.53, 8.77, 20.38], [5.61, 7.97, 20.63], [1.64, 13.24, 20.65], [1.65, 10.31, 21.19], [4.45, 11.36, 21.78], [0.21, 10.39, 22.16], [3.05, 10.42, 22.17], [5.34, 7.73, 22.28], [1.48, 13.24, 22.42], [4.3, 12.81, 22.72], [5.59, 13.94, 23.07], [0.02, 9.09, 23.29], [2.76, 13.01, 23.58], [2.9, 10.05, 23.84], [1.55, 9.0, 24.09], [4.34, 9.22, 24.38], [2.66, 11.54, 24.62], [0.08, 14.27, 24.8], [2.86, 14.43, 24.56], [1.5, 15.27, 25.3], [4.14, 14.34, 25.72], [4.46, 8.95, 26.13], [3.19, 11.52, 26.28], [3.43, 13.12, 26.71], [4.54, 10.54, 26.57], [3.08, 7.81, 26.24], [3.04, 9.83, 44.52], [4.53, 7.25, 44.52], [2.85, 8.01, 44.69], [4.72, 5.43, 44.69], [1.88, 7.37, 43.24], [0.08, 9.95, 43.24], [1.86, 5.45, 43.22], [0.1, 8.04, 43.22], [2.86, 9.94, 41.63], [4.72, 7.36, 41.63], [2.82, 7.96, 41.65], [4.75, 5.38, 41.65], [1.9, 7.36, 40.1], [0.06, 9.94, 40.1], [1.85, 5.44, 40.1], [0.11, 8.03, 40.1], [2.85, 9.94, 38.55], [4.72, 7.37, 38.55], [2.83, 7.95, 38.55], [4.74, 5.39, 38.55], [1.91, 7.36, 37.0], [0.06, 9.95, 37.0], [1.86, 5.44, 37.0], [0.11, 8.03, 37.0], [2.85, 9.94, 35.45], [4.72, 7.37, 35.45], [2.83, 7.95, 35.45], [4.74, 5.39, 35.45], [1.91, 7.36, 33.9], [0.06, 9.95, 33.9], [1.86, 5.44, 33.9], [0.11, 8.03, 33.9], [2.87, 9.93, 32.33], [4.73, 7.37, 32.31], [2.82, 7.94, 32.3], [4.74, 5.39, 32.31], [1.91, 7.37, 30.73], [0.1, 9.93, 30.81], [1.85, 5.45, 30.7], [0.09, 8.01, 30.68], [2.95, 10.05, 29.14], [4.69, 7.38, 29.08], [2.79, 7.98, 29.13], [4.73, 5.36, 29.14], [1.87, 7.33, 27.61], [0.26, 10.38, 27.76], [1.76, 5.28, 27.41], [0.1, 8.25, 27.34], [3.04, 14.99, 44.52], [4.53, 12.41, 44.52], [2.85, 13.17, 44.69], [4.72, 10.59, 44.69], [1.88, 12.53, 43.24], [0.08, 15.11, 43.24], [1.86, 10.62, 43.22], [0.1, 13.2, 43.22], [2.86, 15.11, 41.63], [4.72, 12.53, 41.63], [2.82, 13.12, 41.65], [4.75, 10.54, 41.65], [1.9, 12.52, 40.1], [0.06, 15.11, 40.1], [1.85, 10.61, 40.1], [0.11, 13.19, 40.1], [2.85, 15.1, 38.55], [4.72, 12.53, 38.55], [2.83, 13.12, 38.55], [4.74, 10.55, 38.55], [1.91, 12.52, 37.0], [0.06, 15.11, 37.0], [1.86, 10.6, 37.0], [0.11, 13.2, 37.0], [2.85, 15.1, 35.45], [4.72, 12.53, 35.45], [2.83, 13.12, 35.45], [4.74, 10.55, 35.45], [1.91, 12.52, 33.9], [0.06, 15.11, 33.9], [1.86, 10.6, 33.9], [0.11, 13.2, 33.9], [2.89, 15.09, 32.41], [4.73, 12.5, 32.4], [2.87, 13.12, 32.41], [4.76, 10.51, 32.35], [1.93, 12.52, 30.9], [0.11, 15.08, 30.9], [1.91, 10.6, 30.75], [0.16, 13.2, 30.94], [3.04, 15.09, 29.5], [4.82, 12.58, 29.34], [2.97, 13.21, 29.5], [4.84, 10.61, 29.33], [2.03, 12.94, 27.92], [5.61, 15.07, 27.85], [2.04, 10.96, 27.59], [0.29, 13.31, 28.04], [3.04, 4.66, 44.52], [4.53, 2.08, 44.52], [2.85, 2.85, 44.69], [4.72, 0.27, 44.69], [1.88, 2.2, 43.24], [0.08, 4.78, 43.24], [1.86, 0.29, 43.22], [0.1, 2.87, 43.22], [2.86, 4.78, 41.63], [4.72, 2.2, 41.63], [2.82, 2.79, 41.65], [4.75, 0.21, 41.65], [1.9, 2.2, 40.1], [0.06, 4.78, 40.1], [1.85, 0.28, 40.1], [0.11, 2.87, 40.1], [2.85, 4.78, 38.55], [4.72, 2.21, 38.55], [2.83, 2.79, 38.55], [4.74, 0.22, 38.55], [1.91, 2.19, 37.0], [0.06, 4.78, 37.0], [1.86, 0.28, 37.0], [0.11, 2.87, 37.0], [2.85, 4.78, 35.45], [4.72, 2.21, 35.45], [2.83, 2.79, 35.45], [4.74, 0.22, 35.45], [1.91, 2.19, 33.9], [0.06, 4.78, 33.9], [1.86, 0.28, 33.9], [0.11, 2.87, 33.9], [2.84, 4.8, 32.32], [4.7, 2.23, 32.35], [2.81, 2.82, 32.34], [4.75, 0.25, 32.38], [1.85, 2.22, 30.82], [0.03, 4.81, 30.74], [1.87, 0.31, 30.82], [0.06, 2.9, 30.76], [2.8, 4.7, 29.15], [4.63, 2.21, 29.24], [2.71, 2.7, 29.24], [4.81, 0.28, 29.42], [1.76, 1.95, 27.61], [5.56, 4.61, 27.56], [1.57, 0.17, 27.06], [5.58, 2.68, 27.49]], "relaxed_positions_A": [[2.78, 3.97, 7.09], [0.84, 6.24, 6.51], [1.52, 1.29, 6.69], [0.68, 0.01, 7.2], [1.84, 5.33, 7.39], [1.75, 2.57, 7.7], [4.16, 3.57, 8.36], [0.14, 2.8, 8.6], [3.02, 2.41, 8.9], [5.45, 0.0, 8.74], [1.54, 5.55, 9.06], [4.27, 5.07, 9.26], [5.6, 6.18, 9.52], [5.58, 1.43, 9.79], [2.8, 5.23, 10.18], [2.79, 2.24, 10.55], [1.44, 1.18, 10.76], [4.35, 1.65, 11.05], [2.49, 3.85, 11.15], [0.18, 6.54, 11.21], [2.99, 6.52, 11.3], [1.59, 7.45, 11.66], [4.45, 6.43, 12.25], [4.45, 1.63, 12.79], [2.81, 4.09, 12.82], [4.34, 4.9, 13.06], [3.02, 2.45, 13.35], [1.64, 7.74, 13.37], [4.45, 7.74, 13.37], [0.22, 2.45, 13.39], [1.53, 4.9, 13.67], [5.61, 4.09, 13.92], [1.64, 1.63, 13.95], [1.64, 6.43, 14.49], [4.45, 7.43, 15.07], [0.22, 6.5, 15.48], [3.02, 6.54, 15.5], [5.3, 3.87, 15.6], [1.53, 1.69, 15.68], [4.34, 1.16, 15.98], [5.61, 2.3, 16.26], [5.61, 5.22, 16.64], [2.81, 1.35, 16.8], [2.81, 6.17, 17.19], [1.53, 5.03, 17.46], [4.34, 5.56, 17.76], [2.49, 7.74, 17.84], [0.22, 2.66, 17.94], [3.02, 2.63, 17.96], [1.64, 3.56, 18.38], [4.45, 2.56, 18.95], [4.45, 5.5, 19.5], [2.81, 0.22, 19.53], [4.34, 1.03, 19.77], [3.02, 6.32, 20.05], [1.64, 3.87, 20.08], [4.45, 3.87, 20.08], [0.22, 6.32, 20.1], [1.53, 1.03, 20.38], [5.61, 0.22, 20.63], [1.64, 5.5, 20.65], [1.65, 2.56, 21.21], [4.47, 3.51, 21.77], [0.23, 2.6, 22.18], [2.99, 2.73, 22.29], [5.34, 0.02, 22.37], [1.5, 5.52, 22.34], [4.41, 4.99, 22.66], [0.03, 6.17, 22.94], [5.61, 1.4, 23.41], [2.82, 5.14, 23.34], [2.75, 2.4, 24.04], [1.45, 1.27, 24.35], [4.38, 1.95, 24.51], [2.35, 4.04, 24.55], [0.33, 6.68, 24.68], [3.14, 6.55, 24.2], [1.91, 7.52, 24.81], [4.35, 6.49, 25.4], [4.45, 1.88, 26.28], [2.8, 4.34, 26.2], [4.33, 5.12, 26.31], [3.0, 2.72, 26.6], [4.42, 0.24, 26.66], [2.78, 11.72, 7.09], [0.84, 13.99, 6.51], [1.52, 9.03, 6.69], [0.68, 7.75, 7.2], [1.84, 13.07, 7.39], [1.75, 10.31, 7.7], [4.16, 11.32, 8.36], [0.14, 10.54, 8.6], [3.02, 10.15, 8.9], [5.45, 7.74, 8.74], [1.54, 13.3, 9.06], [4.27, 12.81, 9.26], [5.6, 13.92, 9.52], [5.58, 9.18, 9.79], [2.8, 12.98, 10.18], [2.79, 9.98, 10.55], [1.44, 8.93, 10.76], [4.35, 9.4, 11.05], [2.49, 11.59, 11.15], [0.18, 14.29, 11.21], [2.99, 14.26, 11.3], [1.59, 15.2, 11.66], [4.45, 14.17, 12.25], [4.45, 9.37, 12.79], [2.81, 11.84, 12.82], [4.34, 12.64, 13.06], [3.02, 10.2, 13.35], [1.64, 15.49, 13.37], [4.45, 15.49, 13.37], [0.22, 10.2, 13.39], [1.53, 12.64, 13.67], [5.61, 11.84, 13.92], [1.64, 9.37, 13.95], [1.64, 14.17, 14.49], [4.45, 15.17, 15.07], [0.22, 14.24, 15.48], [3.02, 14.28, 15.5], [5.3, 11.62, 15.6], [1.53, 9.43, 15.68], [4.34, 8.9, 15.98], [5.61, 10.05, 16.26], [5.61, 12.97, 16.64], [2.81, 9.09, 16.8], [2.81, 13.92, 17.19], [1.53, 12.77, 17.46], [4.34, 13.3, 17.76], [2.49, 15.49, 17.84], [0.22, 10.41, 17.94], [3.02, 10.37, 17.96], [1.64, 11.3, 18.38], [4.45, 10.3, 18.95], [4.45, 13.24, 19.5], [2.81, 7.97, 19.53], [4.34, 8.77, 19.77], [3.02, 14.07, 20.05], [1.64, 11.62, 20.08], [4.45, 11.62, 20.08], [0.22, 14.07, 20.1], [1.53, 8.77, 20.38], [5.61, 7.97, 20.63], [1.64, 13.24, 20.65], [1.64, 10.31, 21.19], [4.45, 11.36, 21.78], [0.21, 10.39, 22.17], [3.05, 10.42, 22.17], [5.35, 7.73, 22.29], [1.49, 13.25, 22.43], [4.3, 12.81, 22.74], [5.6, 13.94, 23.07], [0.02, 9.1, 23.29], [2.77, 13.01, 23.59], [2.89, 10.05, 23.84], [1.55, 9.0, 24.11], [4.34, 9.23, 24.38], [2.66, 11.55, 24.64], [0.09, 14.26, 24.81], [2.87, 14.42, 24.58], [1.51, 15.26, 25.32], [4.15, 14.34, 25.73], [4.46, 8.95, 26.13], [3.19, 11.53, 26.29], [3.44, 13.12, 26.75], [4.52, 10.54, 26.59], [3.08, 7.81, 26.25], [3.03, 9.82, 44.53], [4.52, 7.24, 44.54], [2.84, 8.01, 44.71], [4.71, 5.43, 44.71], [1.87, 7.36, 43.26], [0.07, 9.94, 43.26], [1.85, 5.45, 43.24], [0.09, 8.03, 43.24], [2.85, 9.94, 41.64], [4.71, 7.36, 41.64], [2.81, 7.95, 41.67], [4.74, 5.37, 41.67], [1.89, 7.36, 40.12], [0.05, 9.94, 40.12], [1.84, 5.44, 40.12], [0.1, 8.03, 40.12], [2.84, 9.94, 38.57], [4.71, 7.37, 38.57], [2.82, 7.95, 38.57], [4.73, 5.38, 38.57], [1.9, 7.35, 37.02], [0.05, 9.94, 37.02], [1.85, 5.43, 37.02], [0.1, 8.03, 37.02], [2.84, 9.94, 35.47], [4.71, 7.37, 35.47], [2.82, 7.95, 35.47], [4.73, 5.38, 35.47], [1.9, 7.35, 33.92], [0.05, 9.94, 33.91], [1.85, 5.43, 33.91], [0.1, 8.03, 33.92], [2.86, 9.93, 32.35], [4.72, 7.36, 32.32], [2.82, 7.94, 32.33], [4.74, 5.38, 32.34], [1.9, 7.37, 30.74], [0.09, 9.94, 30.83], [1.85, 5.45, 30.72], [0.08, 8.01, 30.7], [2.95, 10.06, 29.15], [4.69, 7.39, 29.08], [2.79, 7.99, 29.15], [4.72, 5.36, 29.16], [1.87, 7.33, 27.63], [0.25, 10.38, 27.78], [1.77, 5.29, 27.43], [0.09, 8.25, 27.37], [3.03, 14.99, 44.53], [4.52, 12.4, 44.54], [2.84, 13.17, 44.71], [4.71, 10.59, 44.71], [1.87, 12.52, 43.26], [0.07, 15.11, 43.26], [1.85, 10.61, 43.24], [0.09, 13.19, 43.24], [2.85, 15.1, 41.64], [4.71, 12.52, 41.64], [2.81, 13.11, 41.67], [4.74, 10.54, 41.67], [1.89, 12.52, 40.12], [0.05, 15.1, 40.12], [1.84, 10.6, 40.12], [0.1, 13.19, 40.12], [2.84, 15.1, 38.57], [4.71, 12.53, 38.57], [2.82, 13.11, 38.57], [4.73, 10.54, 38.57], [1.9, 12.52, 37.02], [0.05, 15.11, 37.02], [1.85, 10.6, 37.02], [0.1, 13.19, 37.02], [2.84, 15.1, 35.47], [4.71, 12.53, 35.47], [2.82, 13.11, 35.47], [4.73, 10.54, 35.47], [1.9, 12.52, 33.92], [0.05, 15.11, 33.91], [1.85, 10.6, 33.91], [0.1, 13.19, 33.92], [2.87, 15.09, 32.4], [4.72, 12.5, 32.4], [2.86, 13.12, 32.44], [4.75, 10.51, 32.37], [1.92, 12.53, 30.91], [0.08, 15.09, 30.91], [1.9, 10.6, 30.77], [0.15, 13.2, 30.96], [2.98, 15.11, 29.41], [4.8, 12.6, 29.35], [2.96, 13.22, 29.53], [4.83, 10.61, 29.35], [2.03, 12.92, 27.94], [5.62, 15.07, 27.88], [2.03, 10.95, 27.61], [0.3, 13.31, 28.06], [3.03, 4.66, 44.53], [4.52, 2.08, 44.54], [2.84, 2.84, 44.71], [4.71, 0.26, 44.71], [1.87, 2.2, 43.26], [0.07, 4.78, 43.26], [1.85, 0.29, 43.24], [0.09, 2.87, 43.24], [2.85, 4.78, 41.64], [4.71, 2.2, 41.64], [2.81, 2.79, 41.67], [4.74, 0.21, 41.67], [1.89, 2.19, 40.12], [0.05, 4.78, 40.12], [1.84, 0.28, 40.12], [0.1, 2.86, 40.12], [2.84, 4.77, 38.57], [4.71, 2.2, 38.57], [2.82, 2.79, 38.57], [4.73, 0.22, 38.57], [1.9, 2.19, 37.02], [0.05, 4.78, 37.02], [1.85, 0.27, 37.02], [0.1, 2.87, 37.02], [2.84, 4.77, 35.47], [4.71, 2.2, 35.47], [2.82, 2.79, 35.47], [4.73, 0.22, 35.47], [1.9, 2.19, 33.92], [0.05, 4.78, 33.91], [1.85, 0.27, 33.91], [0.1, 2.87, 33.92], [2.83, 4.8, 32.33], [4.69, 2.22, 32.36], [2.8, 2.82, 32.37], [4.73, 0.24, 32.4], [1.84, 2.22, 30.84], [0.02, 4.81, 30.76], [1.85, 0.31, 30.83], [0.05, 2.9, 30.78], [2.8, 4.7, 29.16], [4.63, 2.2, 29.25], [2.71, 2.71, 29.27], [4.77, 0.28, 29.43], [1.77, 1.97, 27.64], [5.56, 4.62, 27.57], [1.6, 0.17, 27.12], [5.59, 2.68, 27.51]], "largest_force_eV_per_A": 0.109}, "notes_on_the_results": {"warnings": ["Si₃N₄'s bare levels, and so the dipole, are those of its partly filled plane, and may be far from a real surface's. So may the line-up, where the crystals hardly bond.", "The joined cell has rearranged, moving an atom of N in Si₃N₄ by 1.5 Å, and another search could end elsewhere.", "Alone, the slab of Si₃N₄ has rearranged, moving an atom of N by 1.2 Å. Its bare levels are that slab's, and the work is measured against it."]}, "run_times": ["structure search with the learned potential PET-MAD and D3 (312 atoms): 1,665 s on 16 vCPUs (AMD EPYC).", "r²SCAN+rVV10 potentials and edges of a bulk crystal in our DFT code, 2 runs (8 to 28 atoms): 5 to 8 s each on 16 vCPUs (AMD EPYC).", "HSE06 band edges of a bulk crystal in our DFT code, 2 runs (8 to 28 atoms): 7 to 12 s each on 16 vCPUs (AMD EPYC).", "r²SCAN+rVV10 relaxation of a slab in our DFT code, 7 runs (144 to 312 atoms): 146 to 2,022 s each on 16 vCPUs (AMD EPYC, Intel Xeon).", "r²SCAN+rVV10 single point of a slab in our DFT code, 7 runs (144 to 312 atoms): 56 to 380 s each on 16 vCPUs (AMD EPYC)."]}